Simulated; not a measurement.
{"property": "local vibrational modes of a defect", "host": "zinc-blende GaSb", "formula": "GaSb", "defect": "Si on a site of Sb paired with a vacancy of Sb", "symbol": "Si_Sb–v_Sb", "charge": "+2", "space_group_of_the_host": "F-43m", "series": ["Local modes of Si on a site of Sb paired with another defect, in zinc-blende GaSb", "Local modes of Si_Sb–v_Sb in zinc-blende GaSb, by charge", "Local modes of Si_Sb–v_Sb(+2) across hosts"], "method": "Every value is calculated by DFT, and not measured, in the plane-wave PAW program VASP 6.6.1, and is in the meta-GGA r²SCAN unless it's under another method's name. The cell has 64 sites, on the lattice of r²SCAN in our DFT code, with a shifted 2×2×2 k-mesh, a cutoff of 500 eV and the PAW files Ga_d_GW, Sb_GW and Si. Its charge has a uniform background, and its forces no correction for that. Each run began with a rough one in PBEsol, from neutral atoms, whose mismatch in charge can set off a BRMIX warning there. The form and spin that it starts from were the lowest at this charge in HSE06, in a search of many sites, shapes and spins in our DFT code, on an earlier build, in which this charge is stable for some Fermi levels. That leaves out states whose carrier spreads into the host's bands. Such a search misses a lower form in about 4% of cases. r²SCAN relaxed that start, and moved the light atom (Si#1) by ±0.02 Å along three axes. The other force constants began as the perfect supercell's in r²SCAN, with guessed springs for new bonds. Those that a local mode needs were then calculated, by further moves along it, until at least 95% of it lay along calculated moves. That analysis is by our own code. To compare methods, r²SCAN, the screened hybrid HSE06 and the GGAs PBEsol and RPBE were each set to relax the defect in a cell of 64 sites with one k-point, and to move it there along the highest of those modes, up to three (only the highest of a degenerate set), allowing for a small change in their shape. All keep that one lattice. Each method's own would change its values. There is no dispersion term, spin–orbit coupling, temperature or zero-point expansion of the lattice.", "lab_check": "For modes of heavier atoms, r²SCAN passed a check against 45 measured lines in semiconductors, with none in an oxide. It found no mode for one. Its harmonic values of the rest were 2.0% off on average and 9% at worst, and its changes between defects in one host were 8% off, with the right sign in 269 of the 270 that were over 3%. HSE06 was about 2% off, and PBEsol and RPBE 3 to 4% too low. Over both H and heavier atoms, 45 isotope shifts were 4.6% off. Most of the measured lines were read in abstracts, reviews and tables, and no mode in a gap of the host's bands was among them.", "known_error": "No larger cell was tried in this host. In silicon, a cell of this size with this k-mesh mostly gave wavenumbers up to 3% lower than one of 216 sites, and another structure for H beside Pt or Ag. Harder PAW files at 950 eV changed 115 defects' modes by 0.5% on average and 7% at most. Moving every atom changed three defects' by at most 0.2%. A mode near a band's edge can count as local in one cell and not in another, and one can be missed if it's weakly localised, above all in a gap, or if it lies mostly on a displaced neighbour. Under 1,000 cm⁻¹ HSE06's values, which come from its forces, are now and then rough. ", "definitions": "A local mode here lies outside the perfect crystal's phonon bands (over 1% above their top, or in a gap and 2.5% clear of them), and has at least 30% of its kinetic energy on the light atoms and their neighbours. The defect's other atoms may have modes of their own, which are given apart, and only where they were calculated and lie over 2% above the bands. The point group is that of the atoms within about 3 Å of the defect, to 0.05 Å. Modes that it makes degenerate are given as one, at their mean, since the cell's shape and its k-points can split them, and can lower the point group too. Wavenumbers are harmonic unless they're called anharmonic, and are for each element's commonest isotope. Whether a mode shows in infrared absorption or Raman scattering isn't calculated. A light atom's force constants and own wavenumbers are with every other atom held, along its three principal axes, and aren't lines of a spectrum. Its quartiles are those of the wavenumbers among which its kinetic energy along that axis is shared once all atoms move. Inside the host's bands these are rough, since they rest mostly on the perfect crystal's force constants, and are no sharp lines. A small v is a vacancy.", "notes": ["In the search this charge was stable over less than 0.15 eV of Fermi levels in HSE06 and not stable in r²SCAN, so it may not occur in equilibrium."], "structure_in_r²SCAN": {"shape": "One Si lies on a 4-fold site of Sb, with 4 Ga at 2.38 to 2.45 Å. A 4-fold site of Sb is empty, 4.41 Å from the Si.", "point_group": "Cs", "atoms_Å": {"Si#1": "0.000 0.000 0.000", "Ga#2": "-1.160 1.729 1.161", "Ga#3": "1.404 -1.341 1.445", "Ga#4": "-1.445 -1.343 -1.403", "Ga#5": "1.374 1.490 -1.373"}, "largest_force_left_eV/Å": 0.005}, "electrons_in_r²SCAN": {"net_spin_μB": 0, "least_gap_within_one_spin_at_the_k_point_eV": 0.77, "energies_of_other_net_spins_above_it_unrelaxed_with_64_sites_and_one_k_point_eV": {"2 μB": 0.71}}, "top_of_the_host's_phonon_bands_in_r²SCAN": "232 cm⁻¹, from the force constants of a perfect cell of 216 sites. Those lack the long-range field of the longest longitudinal optical waves, which may lie higher, or in a gap. Without that field a gap among the optical bands can also close, and a mode in it then isn't listed.", "local_modes": [{"r²SCAN_wavenumber_cm⁻¹": 381, "degeneracy": 1, "lies": "64% above the host's phonon bands", "motion": "It mainly stretches Ga#2–Si#1.", "shares_of_its_kinetic_energy": {"Si#1": 0.79, "Ga#2": 0.13, "Ga#4": 0.03, "Ga#3": 0.03}, "moves_for_a_longest_of_1": {"Si#1": "0.19 -0.96 -0.19", "Ga#2": "-0.11 0.21 0.11", "Ga#3": "-0.07 0.08 -0.06", "Ga#4": "0.06 0.08 0.07", "Ga#5": "0.04 0.06 -0.04"}, "changes_of_bonds_with_those_moves": {"Si#1–Ga#2": 1.14, "Si#1–Ga#4": -0.66, "Si#1–Ga#3": -0.65, "Si#1–Ga#5": 0.46}, "direction_of_Si#1's_move": "16° from a ⟨100⟩ direction", "isotopes_in_r²SCAN": [{"change": "³⁰Si in place of ²⁸Si at Si#1", "wavenumber_cm⁻¹": 371, "shift_cm⁻¹": -10.2}], "by_method_with_64_sites_and_one_k_point_cm⁻¹": {"r²SCAN": 384, "HSE06": 387, "PBEsol": 372, "RPBE": 382}, "methods'_range_as_%_of_their_mean": 3.9}, {"r²SCAN_wavenumber_cm⁻¹": 367, "degeneracy": 1, "lies": "58% above the host's phonon bands", "shares_of_its_kinetic_energy": {"Si#1": 0.8, "Ga#3": 0.1, "Ga#4": 0.1}, "moves_for_a_longest_of_1": {"Si#1": "-0.71 0.00 -0.70", "Ga#3": "0.13 -0.11 0.14", "Ga#4": "0.14 0.11 0.13"}, "changes_of_bonds_with_those_moves": {"Si#1–Ga#4": -1.05, "Si#1–Ga#3": 1.06}, "direction_of_Si#1's_move": "0° from a ⟨110⟩ direction", "isotopes_in_r²SCAN": [{"change": "³⁰Si in place of ²⁸Si at Si#1", "wavenumber_cm⁻¹": 357, "shift_cm⁻¹": -9.9}], "by_method_with_64_sites_and_one_k_point_cm⁻¹": {"r²SCAN": 362, "HSE06": 366, "PBEsol": 350, "RPBE": 365}, "methods'_range_as_%_of_their_mean": 4.4}, {"r²SCAN_wavenumber_cm⁻¹": 319, "degeneracy": 1, "lies": "37% above the host's phonon bands", "motion": "It mainly stretches Ga#5–Si#1.", "shares_of_its_kinetic_energy": {"Si#1": 0.74, "Ga#5": 0.16, "Ga#2": 0.07}, "moves_for_a_longest_of_1": {"Si#1": "-0.67 -0.29 0.68", "Ga#2": "0.10 -0.13 -0.10", "Ga#3": "-0.02 0.04 -0.06", "Ga#4": "0.05 0.04 0.02", "Ga#5": "0.17 0.16 -0.17"}, "changes_of_bonds_with_those_moves": {"Si#1–Ga#2": -0.64, "Si#1–Ga#4": -0.24, "Si#1–Ga#3": -0.24, "Si#1–Ga#5": 1.23}, "direction_of_Si#1's_move": "17° from a ⟨110⟩ direction", "isotopes_in_r²SCAN": [{"change": "³⁰Si in place of ²⁸Si at Si#1", "wavenumber_cm⁻¹": 311, "shift_cm⁻¹": -8.0}], "by_method_with_64_sites_and_one_k_point_cm⁻¹": {"r²SCAN": 320, "HSE06": 323, "PBEsol": 311, "RPBE": 322}, "methods'_range_as_%_of_their_mean": 3.9}], "light_atoms_in_r²SCAN": [{"atom": "Si#1", "neighbours_Å": {"Ga#2": 2.384, "Ga#4": 2.421, "Ga#3": 2.421, "Ga#5": 2.448}, "principal_axes": [{"axis": "-0.16 0.97 0.17", "force_constant_eV/Å²": 12.2, "own_wavenumber_cm⁻¹": 345, "quartiles_cm⁻¹": [380, 380, 380]}, {"axis": "0.71 0.00 0.70", "force_constant_eV/Å²": 11.4, "own_wavenumber_cm⁻¹": 333, "quartiles_cm⁻¹": [370, 370, 370]}, {"axis": "0.68 0.24 -0.69", "force_constant_eV/Å²": 8.21, "own_wavenumber_cm⁻¹": 282, "quartiles_cm⁻¹": [210, 320, 320]}]}], "bonds_by_method_with_64_sites_and_one_k_point_Å": {"mean from Si#1 to Ga#2, Ga#4, Ga#3 and Ga#5": {"r²SCAN": 2.419, "HSE06": 2.423, "PBEsol": 2.42, "RPBE": 2.414}}, "host_crystal": {"primitive_cell_Å": ["3.0663 -3.0663 0.0000", "-3.0662 0.0000 -3.0659", "3.0663 3.0663 0.0000"], "supercell_matrices": {"64 sites": [[2, 4, 2], [2, 0, 2], [2, 0, -2]]}}, "run_times": ["r²SCAN relaxation, force constants and local modes, in VASP, in the small cell, on a 2×2×2 k-mesh (63 atoms): 3,222 s on 32 vCPUs (AMD EPYC).", "r²SCAN relaxation and displacements, in VASP, in the small cell (63 atoms): 1,294 s on 16 vCPUs (Intel Xeon).", "HSE06 relaxation and displacements, in VASP, in the small cell (63 atoms): 5,453 s on 32 vCPUs (Intel Xeon).", "PBEsol relaxation and displacements, in VASP, in the small cell (63 atoms): 581 s on 16 vCPUs (AMD EPYC).", "RPBE relaxation and displacements, in VASP, in the small cell (63 atoms): 963 s on 16 vCPUs (AMD EPYC).", "r²SCAN single point at another spin, in VASP, in the small cell (63 atoms): 101 s on 32 vCPUs (AMD EPYC)."]}